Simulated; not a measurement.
{"series": "Paramagnetic pairs with a vacancy of Hf in monoclinic HfO₂, at the charge -1", "what_changes": "its partner (a small v is a vacancy)", "about": "These values are gathered from the members' own records, and the series may have further members that aren't given here. A pair of members is compared in the methods that have both. The methods disagree on it if two put it in opposite orders, each by more than any stated margin, and it's otherwise too close to tell if one is within that margin. Signs are counted likewise. A percentage is null where the mean size is within the margin. Agreement between methods doesn't show that they're right.", "quantities": [{"quantity": "the principal hyperfine coupling of ¹⁷⁷Hf, for the shell and along the axis where it's largest in HSE06, in MHz", "methods_and_checks": ["These are calculated by DFT in VASP, in HSE06, a dielectric-dependent PBE0, r²SCAN and PBEsol, all at HSE06's static structure, with no spin–orbit coupling. Even in the hybrids, a small isotropic part can be off by tens of per cent or more for that reason, as each record's tests on radicals show. Each cell has one k-point. For the same spin density a coupling goes as 1/S. Against measured couplings, HSE06's median error in size was 7% for nuclei other than transition-metal guests' own, which passed our check, and 39% for those, which missed it: d³ and d⁵ ions were too small, and the d⁷ and d⁸ ions of Co, Ni and Cu too large."], "members": [{"member": "S_O, S = 1/2", "note": "on site 2 of O's 2 kinds (3 Hf at a mean 2.08 Å in the crystal); never the lowest charge", "HSE06": 5.12, "DD-PBE0": 5.44, "r²SCAN": 4.69, "PBEsol": 8.25}, {"member": "W_Hf, S = 1/2", "note": "never the lowest charge", "HSE06": -26.6, "DD-PBE0": -26.3, "r²SCAN": -27.5, "PBEsol": -24.2}, {"member": "v_O, S = 1/2", "note": "on site 2 of O's 2 kinds (3 Hf at a mean 2.08 Å in the crystal); never the lowest charge", "HSE06": -24.0, "DD-PBE0": -23.5, "r²SCAN": -24.4, "PBEsol": -20.7}], "agreement": {"margin": 1.0, "all methods": {"on_each_member's_sign": {"agree": 3, "disagree": 0}, "on_each_pair's_order": {"agree": 3, "disagree": 0}}, "DD-PBE0 against HSE06": {"on_each_member's_sign": {"agree": 3, "disagree": 0}, "on_each_pair's_order": {"agree": 3, "disagree": 0}, "mean_difference": 0.373, "mean_absolute_difference_as_percent_of_the_mean_size": 2.0, "mean_absolute_difference_in_changes_between_members_as_percent_of_their_mean_size": 0.6}, "r²SCAN against HSE06": {"on_each_member's_sign": {"agree": 3, "disagree": 0}, "on_each_pair's_order": {"agree": 3, "disagree": 0}, "mean_difference": -0.577, "mean_absolute_difference_as_percent_of_the_mean_size": 3.1, "mean_absolute_difference_in_changes_between_members_as_percent_of_their_mean_size": 1.6}, "PBEsol against HSE06": {"on_each_member's_sign": {"agree": 3, "disagree": 0}, "on_each_pair's_order": {"agree": 3, "disagree": 0}, "mean_difference": 2.94, "mean_absolute_difference_as_percent_of_the_mean_size": 15.8, "mean_absolute_difference_in_changes_between_members_as_percent_of_their_mean_size": 2.8}}}, {"quantity": "the principal hyperfine coupling of ¹⁷O, for the shell and along the axis where it's largest in HSE06, in MHz", "methods_and_checks": ["These are calculated by DFT in VASP, in HSE06, a dielectric-dependent PBE0, r²SCAN and PBEsol, all at HSE06's static structure, with no spin–orbit coupling. Even in the hybrids, a small isotropic part can be off by tens of per cent or more for that reason, as each record's tests on radicals show. Each cell has one k-point. For the same spin density a coupling goes as 1/S. Against measured couplings, HSE06's median error in size was 7% for nuclei other than transition-metal guests' own, which passed our check, and 39% for those, which missed it: d³ and d⁵ ions were too small, and the d⁷ and d⁸ ions of Co, Ni and Cu too large."], "members": [{"member": "S_O, S = 1/2", "note": "on site 2 of O's 2 kinds (3 Hf at a mean 2.08 Å in the crystal); never the lowest charge", "HSE06": -138.0, "DD-PBE0": -136.0, "r²SCAN": -146.0, "PBEsol": -119.0}, {"member": "W_Hf, S = 1/2", "note": "never the lowest charge", "HSE06": -304.0, "DD-PBE0": -300.0, "r²SCAN": -345.0, "PBEsol": -236.0}, {"member": "v_O, S = 1/2", "note": "on site 2 of O's 2 kinds (3 Hf at a mean 2.08 Å in the crystal); never the lowest charge", "HSE06": -303.0, "DD-PBE0": -300.0, "r²SCAN": -343.0, "PBEsol": -235.0}], "agreement": {"margin": 1.0, "all methods": {"on_each_member's_sign": {"agree": 3, "disagree": 0}, "on_each_pair's_order": {"agree": 2, "disagree": 0, "too_close_to_tell": 1}}, "DD-PBE0 against HSE06": {"on_each_member's_sign": {"agree": 3, "disagree": 0}, "on_each_pair's_order": {"agree": 2, "disagree": 0, "too_close_to_tell": 1}, "mean_difference": 3.0, "mean_absolute_difference_as_percent_of_the_mean_size": 1.2, "mean_absolute_difference_in_changes_between_members_as_percent_of_their_mean_size": 1.2}, "r²SCAN against HSE06": {"on_each_member's_sign": {"agree": 3, "disagree": 0}, "on_each_pair's_order": {"agree": 2, "disagree": 0, "too_close_to_tell": 1}, "mean_difference": -29.7, "mean_absolute_difference_as_percent_of_the_mean_size": 11.9, "mean_absolute_difference_in_changes_between_members_as_percent_of_their_mean_size": 19.9}, "PBEsol against HSE06": {"on_each_member's_sign": {"agree": 3, "disagree": 0}, "on_each_pair's_order": {"agree": 2, "disagree": 0, "too_close_to_tell": 1}, "mean_difference": 51.7, "mean_absolute_difference_as_percent_of_the_mean_size": 20.8, "mean_absolute_difference_in_changes_between_members_as_percent_of_their_mean_size": 29.5}}}]}